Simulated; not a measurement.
{"material": "Pm-3m VRh₃(111) on I-42d CuPN₂(100)", "family": "metals on semiconductors and insulators", "design": {"substrate": "CuPN2", "film": "VRh3", "fit": 1}, "method": "One abrupt interface between two stoichiometric slabs in vacuum, at 0 K, with the film strained to the substrate. Indices are on the axes of each space group's standard setting. Each crystal was relaxed beforehand in r²SCAN+rVV10 in VASP. The learned potential PET-MAD ranked its faces and endings, and with D3 chose the arrangement, and but for magnetic metals and some other magnets set the film's thinning and inner displacements and each slab's far face, which DFT holds as they are. r²SCAN+rVV10 in our DFT code (PAW, 480 eV, dipole correction) relaxed up to 6 Å on each side of the interface, and the same atoms of each slab alone, for up to three pairs of endings. The values are those of the pair with the highest work of separation less the cost of its two cuts, which is the potential's less what the bare slabs gain in DFT. Band edges are those of the unstrained bulk crystals in HSE06, plus any spin–orbit shift from r²SCAN in VASP, lined up by the atoms' potentials in each slab's middle, and followed to the interface along any field there.", "check_against_measurements": {"summary": "The barriers were compared with published measurements on 249 pairs, whatever face was measured and with a pair's two barriers related by its measured gap, and were 0.45 eV off for electrons and 0.53 for holes (root mean square), with the largest misses on wide gaps. Their differences between two substrates under one metal beat predicting none, though for electrons only narrowly without the gaps of over 5 eV, but those between two metals on one substrate didn't: they were 0.44 eV off against 0.38, though 70% of those measured at 0.2 eV or more had the right sign. The works were compared with those of 62 pairs, mostly from liquid drops on ceramics or glass and then raised by 28% (the median by which the solid metals' calculated surface energies exceed their liquids' measured surface tensions), and were 0.76 J/m² too high on average, most of all on nitrides, SiC and diamond, and their differences were worse than predicting none (1.04 against 0.54 J/m²). The dipole is unchecked. Where two metals' barriers were calculated to differ by 0.65 eV or more, the measured difference was typically a third of that, so a ranking of metals is the calculation's, and may not hold in real contacts. The 25 electron barriers that were calculated at 0.6 eV or less, with 1.5 eV or more for holes, were 0.5 eV too low on average. About a fifth of the library was added after this comparison: most of its magnets, ordered alloys and semimetals, every crystal of over 24 atoms, and those with Pr, Nd or a noble gas. Eleven electron barriers with those metals, seven of them Cr's, were then 0.77 eV off, or 0.43 without Cr on BN, which was 2.2 eV too low. Three more were stopped unfinished.", "properties": {"electron barrier": {"bar": "missed, with an error in a change of substrate of 0.63 eV, against a bar of 0.40 and 1.31 for predicting no change", "least_change_taken_as_resolved": "0.65 eV"}, "hole barrier": {"bar": "missed, with an error in a change of substrate of 0.80 eV, against a bar of 0.40 and 1.71 for predicting no change", "least_change_taken_as_resolved": "0.8 eV"}}, "failed": {"a barrier's change between two metals on one substrate": "an error of 0.44 eV, against a bar of 0.40 and 0.38 for predicting no change", "work of separation": "an error in a change of 1.04 J/m², against a bar of 0.45 and 0.54 for predicting no change"}}, "warnings": ["Nothing tests how far the two crystals would react in time, or whether this interface could be grown. Other faces, endings or oxygen contents can give very different values."], "caution": "Some of these results are doubtful; see the notes after them.", "substrate": {"formula": "CuPN2", "space_group": "I-42d", "lattice_lengths_A": [4.45, 4.45, 7.667], "face": "(100)", "cells_in_the_ending": 1, "outer_planes_before_relaxing": "CuP, N at 0.7 Å, N₂ at 1.1 Å, N at 1.5 Å (the cut goes through a plane of Cu₂P₂, and leaves it partly filled, with CuP)", "on_the_relaxed_bare_face": "each element's outermost atom lies at a depth of 0.0 Å for P, 0.5 Å for N and 0.7 Å for Cu", "hse06_gap_eV": 3.29, "r2scan_rvv10_gap_without_spin_orbit_coupling_eV": 2.12, "spin_orbit_coupling_included": true, "bare_ionisation_energy_eV": 6.1, "bare_electron_affinity_eV": 2.81}, "film": {"formula": "VRh3", "space_group": "Pm-3m", "lattice_lengths_A": [3.769, 3.769, 3.769], "face": "(111)", "cells_in_the_ending": 1, "outer_planes_before_relaxing": "VRh₃, VRh₃ at 2.2 Å", "on_the_relaxed_bare_face": "each element's outermost atom lies at a depth of 0.0 Å for Rh and 0.2 Å for V", "note": "The lattice lengths are the unstrained crystal's, and the bare levels the strained film's.", "bare_work_function_eV": 5.36}, "fit": "3 cells of VRh₃(111) on 2 of CuPN₂(100), with [11-2] along [011], in 68.2 Å² and 200 atoms; the film is strained by −3.6% and −4.1% in the plane and +2.2% along its normal", "values": {"electron_barrier_eV": 2.16, "hole_barrier_eV": 1.13, "work_of_separation_J_per_m2": 3.24, "shortest_distance_across_A": 1.84, "interface_dipole_eV": 0.4}, "standard_errors": {"electron_barrier_eV": 0.2, "hole_barrier_eV": 0.2, "interface_dipole_eV": 0.2}, "definitions": {"electron_barrier_eV": "The substrate's conduction edge less the Fermi level.", "hole_barrier_eV": "The Fermi level less the substrate's valence edge.", "work_of_separation_J_per_m2": "The energy to part the interface into two relaxed slabs, with the film still strained.", "shortest_distance_across_A": "The shortest distance between an atom of the substrate and one of the film.", "interface_dipole_eV": "How far joining raises the film's levels against the substrate's, from where a common vacuum level puts them.", "standard_errors": "Rough allowances for tied endings, a field in a slab, charge in r²SCAN's bands or a semimetal's gap on the k-mesh. They aren't statistical, and leave out the method's own error."}, "search": ["the learned potential PET-MAD, with D3's dispersion, relaxed 32 placings, and has a work of separation of 3.19 J/m² for this one", "CuPN₂ ends, before relaxing and in one cell of its face, in CuP, N at 0.7 Å, N₂ at 1.1 Å, N at 1.5 Å (the cut goes through a plane of Cu₂P₂, and leaves it partly filled, with CuP)", "VRh₃ ends, before relaxing and in one cell of its face, in VRh₃, VRh₃ at 2.2 Å"], "other_endings": [], "bonding": "shortest distance across 1.84 Å (V–N, the film's atom first); contacts within 1.17 times their covalent radii and 0.7 Å of both atoms' shortest: V–N 4.4 per nm² at 1.84–1.94 Å, Rh–P 7.3 per nm² at 2.19–2.79 Å, Rh–N 1.5 per nm² at 2.23 Å, Rh–Cu 8.8 per nm² at 2.45–3.01 Å, V–Cu 1.5 per nm² at 2.56 Å, V–P 1.5 per nm² at 2.59 Å", "structure": {"cell_A": [[4.45, 7.667, 0.0], [-4.45, 7.667, 0.0], [0.0, 0.0, 44.8]], "symbols": "Cu P N N N N Cu Cu P P N N N N Cu Cu P P N N N N Cu Cu P P N N N N Cu Cu P P N N N N Cu Cu P P N N N N Cu Cu P P N N N N Cu Cu P P N N N N Cu P Cu P N N N N Cu Cu P P N N N N Cu Cu P P N N N N Cu Cu P P N N N N Cu Cu P P N N N N Cu Cu P P N N N N Cu Cu P P N N N N Cu Cu P P N N N N Cu P V Rh Rh Rh V Rh Rh Rh V Rh Rh Rh V Rh Rh Rh V Rh Rh Rh V Rh Rh Rh V Rh Rh Rh V Rh Rh Rh V Rh Rh Rh V Rh Rh Rh V Rh Rh Rh V Rh Rh Rh V Rh Rh Rh V Rh Rh Rh V Rh Rh Rh V Rh Rh Rh V Rh Rh Rh V Rh Rh Rh", "substrate_atoms": 128, "positions_from_the_learned_potential_A": [[-0.63, 8.52, 7.66], [0.56, 11.43, 7.03], [-0.6, 10.48, 7.65], [0.88, 5.03, 8.07], [-2.89, 8.45, 8.05], [3.41, 6.77, 8.56], [-1.95, 11.6, 8.38], [0.78, 9.93, 9.01], [-2.24, 7.64, 9.27], [0.06, 13.46, 9.25], [1.16, 6.66, 10.13], [-1.46, 8.62, 10.4], [-0.73, 12.42, 10.29], [1.14, 2.89, 10.77], [0.01, 7.71, 11.44], [2.28, 5.67, 11.46], [-0.0, 11.5, 11.43], [-2.19, 9.59, 11.45], [-1.1, 10.56, 12.23], [0.74, 4.79, 12.57], [-2.96, 8.63, 12.57], [3.34, 6.71, 12.94], [2.22, 3.83, 13.68], [0.0, 9.58, 13.68], [-2.22, 7.67, 13.68], [0.0, 13.42, 13.68], [1.11, 6.71, 14.42], [-1.49, 8.63, 14.79], [-0.74, 12.46, 14.79], [1.11, 2.88, 15.17], [0.0, 7.67, 15.91], [2.22, 5.75, 15.91], [0.0, 11.5, 15.91], [-2.22, 9.58, 15.91], [-1.11, 10.54, 16.64], [0.74, 4.79, 17.02], [-2.96, 8.63, 17.02], [3.34, 6.71, 17.39], [2.22, 3.83, 18.13], [0.0, 9.58, 18.13], [-2.22, 7.67, 18.13], [0.0, 13.42, 18.13], [1.11, 6.71, 18.87], [-1.49, 8.63, 19.24], [-0.74, 12.46, 19.24], [1.1, 2.86, 19.59], [0.0, 7.73, 20.35], [2.21, 5.71, 20.33], [-0.01, 11.46, 20.36], [-2.23, 9.59, 20.37], [-1.14, 10.54, 21.08], [0.75, 4.79, 21.45], [-2.99, 8.64, 21.48], [3.37, 6.72, 21.67], [-2.24, 11.43, 22.65], [0.12, 11.06, 24.31], [-2.24, 7.64, 22.59], [-0.04, 13.4, 22.52], [1.17, 6.72, 23.23], [-1.57, 8.43, 23.8], [-0.84, 12.5, 23.58], [1.19, 2.84, 24.08], [2.29, 5.77, 24.65], [-2.38, 9.34, 24.87], [3.82, 8.52, 7.66], [0.56, 3.77, 7.03], [-0.6, 2.81, 7.65], [0.88, 12.7, 8.07], [1.56, 8.45, 8.05], [-1.04, 6.77, 8.56], [-1.95, 3.93, 8.38], [0.78, 2.26, 9.01], [2.21, 7.64, 9.27], [0.06, 5.79, 9.25], [-3.29, 6.66, 10.13], [2.99, 8.62, 10.4], [-0.73, 4.75, 10.29], [1.14, 10.56, 10.77], [0.01, 0.05, 11.44], [-2.17, 5.67, 11.46], [-0.0, 3.83, 11.43], [2.26, 9.59, 11.45], [-1.1, 2.89, 12.23], [0.74, 12.46, 12.57], [1.49, 8.63, 12.57], [-1.11, 6.71, 12.94], [-2.22, 3.83, 13.68], [0.0, 1.92, 13.68], [2.22, 7.67, 13.68], [0.0, 5.75, 13.68], [-3.34, 6.71, 14.42], [2.96, 8.63, 14.79], [-0.74, 4.79, 14.79], [1.11, 10.54, 15.17], [0.0, 0.0, 15.91], [-2.22, 5.75, 15.91], [0.0, 3.83, 15.91], [2.22, 9.58, 15.91], [-1.11, 2.88, 16.64], [0.74, 12.46, 17.02], [1.49, 8.63, 17.02], [-1.11, 6.71, 17.39], [-2.22, 3.83, 18.13], [0.0, 1.92, 18.13], [2.22, 7.67, 18.13], [0.0, 5.75, 18.13], [-3.34, 6.71, 18.87], [2.96, 8.63, 19.24], [-0.74, 4.79, 19.24], [1.11, 10.54, 19.57], [-4.42, 7.7, 20.32], [-2.24, 5.73, 20.38], [0.0, 3.83, 20.35], [2.21, 9.59, 20.35], [-1.12, 2.88, 21.09], [0.76, 12.39, 21.45], [1.47, 8.65, 21.42], [-1.09, 6.77, 21.75], [-2.14, 3.96, 22.6], [0.07, 2.02, 22.67], [2.24, 7.67, 22.45], [0.01, 5.83, 22.54], [-3.34, 6.63, 23.24], [3.07, 8.58, 23.51], [-0.76, 4.92, 23.66], [1.03, 9.6, 25.11], [-2.4, 5.58, 24.7], [2.58, 9.01, 24.98], [-0.57, 1.01, 37.6], [-0.59, 8.67, 37.77], [-2.79, 9.95, 37.77], [-2.8, 7.41, 37.77], [-2.06, 8.68, 35.7], [2.38, 8.68, 35.55], [-4.28, 7.39, 35.55], [0.17, 2.29, 35.55], [0.91, 3.56, 33.29], [-3.54, 8.67, 33.36], [-1.31, 2.29, 33.36], [-1.32, 9.95, 33.36], [-0.57, 1.02, 31.18], [-0.57, 8.67, 31.15], [-2.79, 9.96, 31.16], [-2.81, 7.4, 31.17], [-2.05, 8.69, 28.77], [2.4, 8.71, 28.89], [0.12, 15.04, 28.96], [0.2, 2.25, 28.99], [0.22, 4.11, 25.0], [-3.51, 8.58, 26.7], [-1.26, 7.44, 26.7], [-1.35, 10.05, 26.72], [-0.57, 11.23, 37.6], [-0.59, 3.56, 37.77], [-2.79, 4.84, 37.77], [1.65, 9.97, 37.77], [-2.06, 3.56, 35.7], [-2.07, 11.23, 35.55], [0.17, 9.95, 35.55], [0.17, 12.51, 35.55], [-3.54, 6.12, 33.29], [0.91, 11.23, 33.36], [-1.31, 12.51, 33.36], [-1.32, 4.84, 33.36], [-0.59, 11.23, 31.19], [-0.57, 3.56, 31.16], [-2.79, 4.84, 31.15], [1.66, 9.95, 31.14], [-2.03, 3.55, 28.88], [-2.04, 11.25, 29.0], [0.16, 9.93, 28.94], [0.22, 12.47, 28.94], [0.87, 13.79, 26.89], [1.02, 11.15, 26.73], [-0.92, 2.55, 26.54], [-1.36, 4.94, 26.88], [-0.57, 6.12, 37.6], [-0.59, 13.78, 37.77], [1.66, 7.39, 37.77], [1.65, 4.86, 37.77], [2.39, 6.12, 35.7], [-2.07, 6.12, 35.55], [0.17, 4.83, 35.55], [0.17, 7.4, 35.55], [0.91, 8.68, 33.29], [0.91, 6.12, 33.36], [-1.31, 7.4, 33.36], [3.14, 7.4, 33.36], [-0.56, 6.11, 31.18], [-0.57, 13.77, 31.15], [1.66, 7.4, 31.14], [1.65, 4.85, 31.16], [2.39, 6.09, 28.83], [-2.05, 6.17, 29.01], [0.16, 4.82, 28.99], [0.19, 7.36, 28.97], [0.79, 8.62, 26.78], [0.93, 6.02, 26.73], [-1.23, 12.58, 26.76], [3.06, 7.51, 26.61]], "relaxed_positions_A": [[-0.63, 8.52, 7.66], [0.56, 11.43, 7.03], [-0.6, 10.48, 7.65], [0.88, 5.03, 8.07], [-2.89, 8.45, 8.05], [3.41, 6.77, 8.56], [-1.95, 11.6, 8.38], [0.78, 9.93, 9.01], [-2.24, 7.64, 9.27], [0.06, 13.46, 9.25], [1.16, 6.66, 10.13], [-1.46, 8.62, 10.4], [-0.73, 12.42, 10.29], [1.14, 2.89, 10.77], [0.01, 7.71, 11.44], [2.28, 5.67, 11.46], [-0.0, 11.5, 11.43], [-2.19, 9.59, 11.45], [-1.1, 10.56, 12.23], [0.74, 4.79, 12.57], [-2.96, 8.63, 12.57], [3.34, 6.71, 12.94], [2.22, 3.83, 13.68], [0.0, 9.58, 13.68], [-2.22, 7.67, 13.68], [0.0, 13.42, 13.68], [1.11, 6.71, 14.42], [-1.49, 8.63, 14.79], [-0.74, 12.46, 14.79], [1.11, 2.88, 15.17], [0.0, 7.67, 15.91], [2.22, 5.75, 15.91], [0.0, 11.5, 15.91], [-2.22, 9.58, 15.91], [-1.11, 10.54, 16.64], [0.74, 4.79, 17.02], [-2.96, 8.63, 17.02], [3.34, 6.71, 17.39], [2.22, 3.83, 18.13], [0.0, 9.58, 18.13], [-2.22, 7.67, 18.13], [0.0, 13.42, 18.13], [1.11, 6.71, 18.87], [-1.49, 8.63, 19.24], [-0.74, 12.46, 19.24], [1.1, 2.86, 19.61], [0.0, 7.72, 20.36], [2.21, 5.71, 20.34], [-0.02, 11.46, 20.36], [-2.23, 9.58, 20.38], [-1.14, 10.54, 21.09], [0.74, 4.79, 21.47], [-2.99, 8.63, 21.5], [3.36, 6.71, 21.71], [-2.22, 11.39, 22.66], [0.13, 11.03, 24.32], [-2.25, 7.63, 22.62], [-0.05, 13.4, 22.56], [1.17, 6.72, 23.25], [-1.56, 8.42, 23.84], [-0.84, 12.47, 23.62], [1.21, 2.83, 24.12], [2.27, 5.75, 24.68], [-2.35, 9.32, 24.91], [3.82, 8.52, 7.66], [0.56, 3.77, 7.03], [-0.6, 2.81, 7.65], [0.88, 12.7, 8.07], [1.56, 8.45, 8.05], [-1.04, 6.77, 8.56], [-1.95, 3.93, 8.38], [0.78, 2.26, 9.01], [2.21, 7.64, 9.27], [0.06, 5.79, 9.25], [-3.29, 6.66, 10.13], [2.99, 8.62, 10.4], [-0.73, 4.75, 10.29], [1.14, 10.56, 10.77], [0.01, 0.05, 11.44], [-2.17, 5.67, 11.46], [-0.0, 3.83, 11.43], [2.26, 9.59, 11.45], [-1.1, 2.89, 12.23], [0.74, 12.46, 12.57], [1.49, 8.63, 12.57], [-1.11, 6.71, 12.94], [-2.22, 3.83, 13.68], [0.0, 1.92, 13.68], [2.22, 7.67, 13.68], [0.0, 5.75, 13.68], [-3.34, 6.71, 14.42], [2.96, 8.63, 14.79], [-0.74, 4.79, 14.79], [1.11, 10.54, 15.17], [0.0, 0.0, 15.91], [-2.22, 5.75, 15.91], [0.0, 3.83, 15.91], [2.22, 9.58, 15.91], [-1.11, 2.88, 16.64], [0.74, 12.46, 17.02], [1.49, 8.63, 17.02], [-1.11, 6.71, 17.39], [-2.22, 3.83, 18.13], [0.0, 1.92, 18.13], [2.22, 7.67, 18.13], [0.0, 5.75, 18.13], [-3.34, 6.71, 18.87], [2.96, 8.63, 19.24], [-0.74, 4.79, 19.24], [1.11, 10.54, 19.59], [-4.41, 7.69, 20.35], [-2.25, 5.74, 20.38], [0.0, 3.83, 20.36], [2.21, 9.58, 20.35], [-1.12, 2.88, 21.11], [0.75, 12.39, 21.47], [1.47, 8.64, 21.42], [-1.1, 6.76, 21.78], [-2.15, 3.97, 22.59], [0.05, 2.08, 22.7], [2.23, 7.67, 22.47], [0.01, 5.83, 22.56], [-3.35, 6.62, 23.28], [3.06, 8.6, 23.51], [-0.76, 4.92, 23.7], [1.06, 9.63, 25.15], [-2.44, 5.5, 24.73], [2.6, 8.99, 25.0], [-0.57, 1.04, 37.65], [-0.59, 8.7, 37.82], [-2.79, 9.97, 37.82], [-2.8, 7.44, 37.82], [-2.05, 8.7, 35.75], [2.39, 8.7, 35.59], [-4.28, 7.42, 35.6], [0.17, 2.32, 35.6], [0.92, 3.59, 33.34], [-3.54, 8.7, 33.4], [-1.31, 2.31, 33.4], [-1.31, 9.98, 33.4], [-0.56, 1.05, 31.19], [-0.56, 8.7, 31.19], [-2.78, 9.98, 31.21], [-2.8, 7.43, 31.21], [-2.05, 8.72, 28.78], [2.4, 8.72, 28.92], [0.12, 15.08, 29.0], [0.19, 2.29, 29.03], [0.22, 4.09, 25.02], [-3.5, 8.62, 26.75], [-1.25, 7.46, 26.68], [-1.34, 10.07, 26.75], [-0.57, 11.26, 37.65], [-0.59, 3.58, 37.82], [-2.79, 4.86, 37.82], [1.65, 10.0, 37.82], [-2.05, 3.59, 35.75], [-2.06, 11.26, 35.59], [0.17, 9.97, 35.6], [0.17, 12.54, 35.6], [-3.53, 6.15, 33.34], [0.91, 11.26, 33.4], [-1.31, 12.54, 33.4], [-1.31, 4.87, 33.4], [-0.59, 11.26, 31.21], [-0.56, 3.58, 31.21], [-2.78, 4.87, 31.18], [1.66, 9.98, 31.17], [-2.03, 3.57, 28.88], [-2.04, 11.26, 29.07], [0.17, 9.96, 28.96], [0.22, 12.5, 28.97], [0.86, 13.82, 26.91], [1.02, 11.22, 26.71], [-0.95, 2.55, 26.58], [-1.34, 4.95, 26.91], [-0.57, 6.15, 37.65], [-0.59, 13.81, 37.82], [1.66, 7.42, 37.82], [1.65, 4.89, 37.82], [2.4, 6.15, 35.75], [-2.06, 6.15, 35.59], [0.17, 4.86, 35.6], [0.17, 7.43, 35.6], [0.92, 8.7, 33.34], [0.91, 6.15, 33.4], [-1.31, 7.42, 33.4], [3.14, 7.42, 33.4], [-0.56, 6.14, 31.2], [-0.57, 13.8, 31.2], [1.66, 7.43, 31.17], [1.66, 4.87, 31.22], [2.39, 6.1, 28.83], [-2.05, 6.19, 29.02], [0.17, 4.86, 29.05], [0.18, 7.4, 28.99], [0.78, 8.67, 26.81], [0.93, 6.03, 26.78], [-1.23, 12.6, 26.78], [3.06, 7.52, 26.65]], "largest_force_eV_per_A": 0.024}, "notes_on_the_results": {"known_limit": "Against measurements of liquid metals on crystals with a gap, this method's works of separation did worse than predicting no change. They are those of ideal, clean faces, and can be many times the measured ones, above all on diamond, SiC and nitrides. Our DFT code often warns that a k-mesh, which is shifted off Γ, lacks the crystal's symmetry. For 107 bulk crystals with that warning, the HSE06 gaps were within 0.1 eV of VASP's. Its effect on the slabs is untested. ", "warnings": ["In the slab of CuPN₂, the elements' potentials have shifted from the bulk's by amounts that differ by 0.25 eV, and their mean places its edges.", "Alone, the slab of CuPN₂ has states deep in its gap, as a face that isn't fully reconstructed does. Its bare levels, the dipole and the work may therefore be far from a real surface's, and so may the line-up where the crystals hardly bond.", "The Fermi level has reached r²SCAN's own valence band, whose carriers hold it back, so the barriers are less sure. The edges are read just behind the relaxed atoms.", "The joined cell has rearranged, moving an atom of Cu in CuPN₂ by 2.3 Å and an atom of V in VRh₃ by 1.9 Å, and another search could end elsewhere.", "The crystals have begun to react or mix, and the values include that. These atoms have lost at least half of their shortest bonds to their own crystal, and are bonded to the other: 1 V of VRh₃ (from Rh to N).", "Alone, the slab of CuPN₂ has rearranged, moving an atom of Cu by 2.6 Å, much as in the joined cell. Its bare levels are that slab's, and the work is measured against it."]}, "run_times": ["structure search with the learned potential PET-MAD and D3 (200 atoms): 953 s on 16 vCPUs (AMD EPYC).", "r²SCAN+rVV10 potentials and edges of a bulk crystal in our DFT code (8 atoms): 6 s on 16 vCPUs (AMD EPYC).", "HSE06 band edges of a bulk crystal in our DFT code (8 atoms): 8 s on 16 vCPUs (AMD EPYC).", "r²SCAN+rVV10 relaxation of a slab in our DFT code, 3 runs (72 to 200 atoms): 41 to 581 s each on 16 vCPUs (AMD EPYC).", "r²SCAN+rVV10 single point of a slab in our DFT code (200 atoms): 469 s on 60 vCPUs (Intel Xeon).", "r²SCAN+rVV10 single point of a slab in our DFT code, 2 runs (72 to 128 atoms): 42 to 153 s each on 16 vCPUs (AMD EPYC)."]}